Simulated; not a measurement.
{"material": "C2/m Zn₂V₂O₇(110) on P6₃/mmc BN(0001)", "family": "junctions of semiconductors and insulators", "design": {"substrate": "BN", "film": "Zn2V2O7", "fit": 1}, "method": "One abrupt interface between two stoichiometric slabs in vacuum, at 0 K, with the film strained to the substrate. Indices are on the axes of each space group's standard setting. Each crystal was relaxed beforehand in r²SCAN+rVV10 in VASP. The learned potential PET-MAD ranked its faces and endings, and with D3 chose the arrangement, and but for magnetic metals and some other magnets set the film's thinning and inner displacements and each slab's far face, which DFT holds as they are. r²SCAN+rVV10 in our DFT code (PAW, 480 eV, dipole correction) relaxed up to 6 Å on each side of the interface, and the same atoms of each slab alone, for up to three pairs of endings. The values are those of the pair with the highest work of separation less the cost of its two cuts, which is the potential's less what the bare slabs gain in DFT. Band edges are those of the unstrained bulk crystals in HSE06, plus any spin–orbit shift from r²SCAN in VASP, lined up by the atoms' potentials in each slab's middle, and followed to the interface along any field there.", "check_against_measurements": {"summary": "The valence offsets were compared with published measurements on 103 pairs, whatever face was measured, and the conduction offsets on 40, many of them derived from measured gaps. They were 0.91 and 0.93 eV off (root mean square). Half of the valence offsets were within 0.38 eV, but 19 missed by over 1 eV, and the worst by 3.9 eV. Sorted afterwards, those with a face that is said to be made neutral by a partly filled plane, or with a warning of a field, did no better than predicting no change, and those with a gap of over 6 eV were about 1.2 eV off. The work and the dipole are unchecked. About a fifth of the library was added after this comparison: most of its magnets, ordered alloys and semimetals, every crystal of over 24 atoms, and those with Pr, Nd or a noble gas.", "properties": {"valence offset": {"bar": "missed, with a mean error in a change of 0.92 eV, against a bar of 0.35 and 1.76 for predicting no change", "least_change_taken_as_resolved": "0.95 eV"}, "conduction offset": {"bar": "missed, with a mean error in a change of 0.70 eV, against a bar of 0.35 and 1.42 for predicting no change", "least_change_taken_as_resolved": "0.95 eV"}}}, "warnings": ["Nothing tests how far the two crystals would react in time, or whether this interface could be grown. Other faces, endings or oxygen contents can give very different values."], "substrate": {"formula": "BN", "space_group": "P6_3/mmc", "lattice_lengths_A": [2.502, 2.502, 6.471], "face": "(0001)", "cells_in_the_ending": 1, "outer_planes_before_relaxing": "BN, BN at 3.2 Å", "on_the_relaxed_bare_face": "each element's outermost atom lies at a depth of 0.0 Å for B and 0.0 Å for N", "hse06_gap_eV": 5.52, "r2scan_rvv10_gap_without_spin_orbit_coupling_eV": 4.72, "spin_orbit_coupling_included": false, "bare_ionisation_energy_eV": 6.58, "bare_electron_affinity_eV": 1.07}, "film": {"formula": "Zn2V2O7", "space_group": "C2/m", "lattice_lengths_A": [6.448, 8.465, 4.968], "face": "(110)", "cells_in_the_ending": 1, "outer_planes_before_relaxing": "O₂, Zn at 0.6 Å, V at 0.9 Å, O₂ at 2.0 Å", "on_the_relaxed_bare_face": "each element's outermost atom lies at a depth of 0.0 Å for O, 1.0 Å for Zn and 1.2 Å for V", "note": "The lattice lengths are the unstrained crystal's, and the bare levels the strained film's.", "hse06_gap_eV": 3.45, "r2scan_rvv10_gap_without_spin_orbit_coupling_eV": 2.27, "spin_orbit_coupling_included": true, "bare_ionisation_energy_eV": 8.75, "bare_electron_affinity_eV": 5.3}, "fit": "2 cells of Zn₂V₂O₇(110) on 10 of BN(0001), with [001] along [11-20], in 54.2 Å² and 208 atoms; the film is strained by +3.7% and +0.0% in the plane and −2.6% along its normal", "values": {"valence_offset_eV": -1.98, "conduction_offset_eV": -4.04, "work_of_separation_J_per_m2": 0.27, "shortest_distance_across_A": 2.66, "interface_dipole_eV": 0.19, "alignment": "staggered (type II), with the lower conduction edge in Zn₂V₂O₇ and the higher valence edge in BN"}, "standard_errors": {}, "definitions": {"valence_offset_eV": "The film's valence edge less the substrate's.", "conduction_offset_eV": "The film's conduction edge less the substrate's.", "work_of_separation_J_per_m2": "The energy to part the interface into two relaxed slabs, with the film still strained.", "shortest_distance_across_A": "The shortest distance between an atom of the substrate and one of the film.", "interface_dipole_eV": "How far joining raises the film's levels against the substrate's, from where a common vacuum level puts them."}, "search": ["the learned potential PET-MAD, with D3's dispersion, relaxed 32 placings, and has a work of separation of 0.39 J/m² for this one", "BN ends, before relaxing and in one cell of its face, in BN, BN at 3.2 Å", "Zn₂V₂O₇ ends, before relaxing and in one cell of its face, in O₂, Zn at 0.6 Å, V at 0.9 Å, O₂ at 2.0 Å"], "other_endings": [], "bonding": "shortest distance across 2.66 Å (O–B, the film's atom first); contacts within 1.17 times their covalent radii and 0.7 Å of both atoms' shortest: none", "structure": {"cell_A": [[-5.005, 0.0, 0.0], [-1.251, -10.835, 0.0], [0.0, 0.0, 51.84]], "symbols": "B N B N B N B N B N B N B N B N B N B N B N B N B N B N B N B N B N B N B N B N B N B N B N B N B N B N B N B N B N B N B N B N B N B N B N B N B N B N B N B N B N B N B N B N B N B N B N B N B N B N B N B N B N B N B N B N B N B N B N B N O O Zn V O O O V Zn O O O O Zn V O O O V Zn O O O O Zn V O O O V Zn O O O O Zn V O O O V Zn O O O O Zn V O O O V Zn O O O O Zn V O O O V Zn O O O O Zn V O O O V Zn O O O O Zn V O O O V Zn O O", "substrate_atoms": 120, "positions_from_the_learned_potential_A": [[-4.99, -7.22, 6.78], [-3.74, -7.95, 6.78], [-3.76, -7.96, 10.1], [-5.01, -7.23, 10.1], [-5.0, -7.22, 13.47], [-3.75, -7.95, 13.47], [-3.75, -7.95, 16.71], [-5.0, -7.22, 16.71], [-4.99, -7.22, 20.07], [-3.74, -7.94, 20.06], [-3.74, -7.94, 23.38], [-4.99, -7.22, 23.32], [-2.49, -7.22, 6.78], [-1.23, -7.95, 6.78], [-1.26, -7.96, 10.1], [-2.51, -7.23, 10.1], [-2.5, -7.22, 13.47], [-1.25, -7.95, 13.47], [-1.25, -7.95, 16.71], [-2.5, -7.22, 16.71], [-2.49, -7.22, 20.07], [-1.24, -7.95, 20.06], [-1.24, -7.94, 23.36], [-2.49, -7.22, 23.35], [-3.74, -5.06, 6.78], [-2.49, -5.78, 6.78], [-2.51, -5.79, 10.1], [-3.76, -5.07, 10.1], [-3.75, -5.06, 13.47], [-2.5, -5.78, 13.47], [-2.5, -5.78, 16.71], [-3.75, -5.06, 16.71], [-3.74, -5.06, 20.07], [-2.49, -5.78, 20.06], [-2.49, -5.77, 23.36], [-3.74, -5.05, 23.35], [-4.99, -2.89, 6.78], [-3.74, -3.61, 6.78], [-3.76, -3.62, 10.1], [-5.01, -2.9, 10.1], [-5.0, -2.89, 13.47], [-3.75, -3.61, 13.47], [-3.75, -3.61, 16.71], [-5.0, -2.89, 16.71], [-4.99, -2.89, 20.07], [-3.74, -3.61, 20.07], [-3.74, -3.61, 23.38], [-4.99, -2.89, 23.38], [-1.23, -5.06, 6.78], [-4.99, -5.78, 6.78], [-5.01, -5.79, 10.1], [-1.26, -5.07, 10.1], [-1.25, -5.06, 13.47], [-5.0, -5.78, 13.47], [-5.0, -5.78, 16.71], [-1.25, -5.06, 16.71], [-1.24, -5.06, 20.07], [-4.99, -5.78, 20.06], [-4.99, -5.78, 23.35], [-1.24, -5.05, 23.36], [-2.49, -2.89, 6.78], [-1.23, -3.61, 6.78], [-1.26, -3.62, 10.1], [-2.51, -2.9, 10.1], [-2.5, -2.89, 13.47], [-1.25, -3.61, 13.47], [-1.25, -3.61, 16.71], [-2.5, -2.89, 16.71], [-2.49, -2.89, 20.07], [-1.24, -3.61, 20.07], [-1.24, -3.61, 23.39], [-2.49, -2.88, 23.39], [-3.74, -0.72, 6.78], [-2.49, -1.44, 6.78], [-2.51, -1.45, 10.1], [-3.76, -0.73, 10.1], [-3.75, -0.72, 13.47], [-2.5, -1.44, 13.47], [-2.5, -1.44, 16.71], [-3.75, -0.72, 16.71], [-3.74, -0.72, 20.08], [-2.49, -1.44, 20.07], [-2.49, -1.44, 23.42], [-3.74, -0.72, 23.41], [-1.23, -0.72, 6.78], [-4.99, -1.44, 6.78], [-5.01, -1.45, 10.1], [-1.26, -0.73, 10.1], [-1.25, -0.72, 13.47], [-5.0, -1.44, 13.47], [-5.0, -1.44, 16.71], [-1.25, -0.72, 16.71], [-1.24, -0.72, 20.08], [-4.99, -1.44, 20.07], [-4.99, -1.44, 23.42], [-1.24, -0.72, 23.44], [-3.74, -9.39, 6.78], [-2.49, -10.11, 6.78], [-2.51, -10.12, 10.1], [-3.76, -9.4, 10.1], [-3.75, -9.39, 13.47], [-2.5, -10.11, 13.47], [-2.5, -10.11, 16.71], [-3.75, -9.39, 16.71], [-3.74, -9.39, 20.07], [-2.49, -10.11, 20.07], [-2.49, -10.1, 23.43], [-3.74, -9.39, 23.37], [-1.23, -9.39, 6.78], [-4.99, -10.11, 6.78], [-5.01, -10.12, 10.1], [-1.26, -9.4, 10.1], [-1.25, -9.39, 13.47], [-5.0, -10.11, 13.47], [-5.0, -10.11, 16.71], [-1.25, -9.39, 16.71], [-1.24, -9.39, 20.07], [-4.99, -10.11, 20.07], [-4.99, -10.1, 23.4], [-1.24, -9.39, 23.39], [-1.67, -6.62, 45.06], [-3.5, -4.31, 44.89], [-5.13, -8.04, 44.5], [-2.79, -5.71, 44.2], [-4.0, -6.77, 43.49], [-1.97, -5.21, 42.74], [-1.06, -8.45, 42.89], [-1.75, -9.44, 41.78], [-4.24, -6.87, 41.45], [-5.01, -5.06, 40.98], [-3.06, -8.58, 40.96], [-5.58, -7.92, 40.3], [-2.82, -6.07, 40.09], [-3.6, -4.21, 39.75], [-1.89, -7.29, 39.33], [-2.72, -8.38, 38.35], [-1.02, -6.35, 38.14], [-4.32, -4.32, 37.93], [-5.14, -5.41, 36.94], [-3.43, -8.49, 36.53], [-4.21, -6.64, 36.19], [-1.5, -4.74, 36.03], [-4.08, -4.13, 35.35], [-1.99, -7.66, 35.19], [-2.76, -5.8, 34.85], [-1.05, -8.88, 34.44], [-1.26, -4.56, 33.45], [-5.19, -7.94, 33.24], [-3.49, -5.91, 33.03], [-4.31, -7.0, 32.05], [-1.97, -4.66, 31.63], [-3.29, -8.15, 31.3], [-5.55, -6.33, 30.99], [-3.1, -5.61, 30.3], [-1.08, -9.24, 30.38], [-1.9, -7.44, 30.01], [-4.51, -4.86, 29.55], [-5.15, -5.77, 28.31], [-4.43, -9.31, 28.2], [-2.21, -7.55, 28.06], [-3.17, -8.72, 27.09], [-1.79, -5.88, 27.31], [-2.36, -4.4, 26.36], [-3.87, -7.86, 25.93], [-1.04, -1.21, 45.06], [-4.12, -9.73, 44.89], [-4.5, -2.62, 44.5], [-2.17, -0.3, 44.2], [-3.37, -1.36, 43.49], [-2.59, -10.62, 42.74], [-0.44, -3.03, 42.89], [-1.12, -4.02, 41.78], [-3.61, -1.46, 41.45], [-5.64, -10.47, 40.98], [-2.44, -3.16, 40.96], [-4.96, -2.5, 40.3], [-2.2, -0.65, 40.09], [-4.22, -9.63, 39.75], [-1.26, -1.87, 39.33], [-2.09, -2.97, 38.35], [-0.39, -0.94, 38.14], [-4.95, -9.73, 37.93], [-5.77, -10.83, 36.94], [-2.81, -3.07, 36.53], [-3.59, -1.22, 36.19], [-2.12, -10.16, 36.03], [-4.7, -9.55, 35.35], [-1.36, -2.24, 35.19], [-2.14, -0.38, 34.85], [-0.43, -3.46, 34.44], [-1.88, -9.97, 33.45], [-4.56, -2.53, 33.24], [-2.86, -0.49, 33.03], [-3.69, -1.59, 32.05], [-2.6, -10.08, 31.63], [-2.7, -2.72, 31.23], [-5.03, -0.93, 31.19], [-2.48, -0.17, 30.31], [-0.59, -3.81, 30.34], [-1.26, -1.9, 29.89], [-5.09, -10.3, 29.48], [-4.69, -0.66, 28.69], [-3.74, -3.57, 28.59], [-1.67, -2.05, 27.83], [-2.95, -3.0, 27.17], [-0.37, -0.88, 26.87], [-2.32, -10.03, 26.4], [-4.0, -2.08, 26.22]], "relaxed_positions_A": [[-4.99, -7.22, 6.78], [-3.74, -7.95, 6.78], [-3.76, -7.96, 10.1], [-5.01, -7.23, 10.1], [-5.0, -7.22, 13.47], [-3.75, -7.95, 13.47], [-3.75, -7.95, 16.71], [-5.0, -7.22, 16.71], [-4.99, -7.22, 20.02], [-3.74, -7.94, 20.02], [-3.74, -7.95, 23.32], [-4.99, -7.23, 23.27], [-2.49, -7.22, 6.78], [-1.23, -7.95, 6.78], [-1.26, -7.96, 10.1], [-2.51, -7.23, 10.1], [-2.5, -7.22, 13.47], [-1.25, -7.95, 13.47], [-1.25, -7.95, 16.71], [-2.5, -7.22, 16.71], [-2.49, -7.22, 20.02], [-1.24, -7.94, 20.02], [-1.23, -7.95, 23.3], [-2.48, -7.23, 23.31], [-3.74, -5.06, 6.78], [-2.49, -5.78, 6.78], [-2.51, -5.79, 10.1], [-3.76, -5.07, 10.1], [-3.75, -5.06, 13.47], [-2.5, -5.78, 13.47], [-2.5, -5.78, 16.71], [-3.75, -5.06, 16.71], [-3.74, -5.05, 20.03], [-2.49, -5.78, 20.02], [-2.49, -5.78, 23.32], [-3.74, -5.06, 23.32], [-4.99, -2.89, 6.78], [-3.74, -3.61, 6.78], [-3.76, -3.62, 10.1], [-5.01, -2.9, 10.1], [-5.0, -2.89, 13.47], [-3.75, -3.61, 13.47], [-3.75, -3.61, 16.71], [-5.0, -2.89, 16.71], [-4.99, -2.89, 20.04], [-3.74, -3.61, 20.03], [-3.74, -3.62, 23.35], [-4.99, -2.89, 23.35], [-1.23, -5.06, 6.78], [-4.99, -5.78, 6.78], [-5.01, -5.79, 10.1], [-1.26, -5.07, 10.1], [-1.25, -5.06, 13.47], [-5.0, -5.78, 13.47], [-5.0, -5.78, 16.71], [-1.25, -5.06, 16.71], [-1.24, -5.06, 20.03], [-4.99, -5.78, 20.02], [-4.99, -5.78, 23.3], [-1.23, -5.06, 23.33], [-2.49, -2.89, 6.78], [-1.23, -3.61, 6.78], [-1.26, -3.62, 10.1], [-2.51, -2.9, 10.1], [-2.5, -2.89, 13.47], [-1.25, -3.61, 13.47], [-1.25, -3.61, 16.71], [-2.5, -2.89, 16.71], [-2.49, -2.89, 20.04], [-1.24, -3.61, 20.03], [-1.23, -3.62, 23.35], [-2.48, -2.89, 23.37], [-3.74, -0.72, 6.78], [-2.49, -1.44, 6.78], [-2.51, -1.45, 10.1], [-3.76, -0.73, 10.1], [-3.75, -0.72, 13.47], [-2.5, -1.44, 13.47], [-2.5, -1.44, 16.71], [-3.75, -0.72, 16.71], [-3.74, -0.72, 20.04], [-2.49, -1.44, 20.04], [-2.49, -1.45, 23.39], [-3.74, -0.72, 23.37], [-1.23, -0.72, 6.78], [-4.99, -1.44, 6.78], [-5.01, -1.45, 10.1], [-1.26, -0.73, 10.1], [-1.25, -0.72, 13.47], [-5.0, -1.44, 13.47], [-5.0, -1.44, 16.71], [-1.25, -0.72, 16.71], [-1.24, -0.72, 20.04], [-4.99, -1.44, 20.04], [-4.98, -1.45, 23.38], [-1.23, -0.73, 23.42], [-3.74, -9.39, 6.78], [-2.49, -10.11, 6.78], [-2.51, -10.12, 10.1], [-3.76, -9.4, 10.1], [-3.75, -9.39, 13.47], [-2.5, -10.11, 13.47], [-2.5, -10.11, 16.71], [-3.75, -9.39, 16.71], [-3.74, -9.39, 20.03], [-2.49, -10.11, 20.03], [-2.48, -10.11, 23.37], [-3.73, -9.39, 23.33], [-1.23, -9.39, 6.78], [-4.99, -10.11, 6.78], [-5.01, -10.12, 10.1], [-1.26, -9.4, 10.1], [-1.25, -9.39, 13.47], [-5.0, -10.11, 13.47], [-5.0, -10.11, 16.71], [-1.25, -9.39, 16.71], [-1.24, -9.39, 20.03], [-4.99, -10.11, 20.03], [-4.98, -10.11, 23.35], [-1.23, -9.39, 23.34], [-1.68, -6.62, 45.04], [-3.51, -4.31, 44.87], [-5.14, -8.04, 44.48], [-2.8, -5.71, 44.18], [-4.01, -6.77, 43.47], [-1.98, -5.2, 42.72], [-1.08, -8.44, 42.87], [-1.76, -9.44, 41.76], [-4.25, -6.87, 41.43], [-5.02, -5.05, 40.96], [-3.07, -8.57, 40.94], [-5.59, -7.92, 40.27], [-2.83, -6.06, 40.07], [-3.61, -4.21, 39.72], [-1.9, -7.29, 39.31], [-2.73, -8.38, 38.33], [-1.03, -6.35, 38.11], [-4.33, -4.32, 37.9], [-5.16, -5.41, 36.92], [-3.45, -8.49, 36.51], [-4.22, -6.63, 36.16], [-1.51, -4.74, 36.01], [-4.09, -4.13, 35.33], [-2.0, -7.65, 35.17], [-2.78, -5.8, 34.82], [-1.07, -8.88, 34.41], [-1.27, -4.55, 33.43], [-5.2, -7.94, 33.21], [-3.5, -5.91, 33.0], [-4.32, -7.0, 32.02], [-1.99, -4.66, 31.61], [-3.31, -8.16, 31.28], [-5.58, -6.33, 31.0], [-3.14, -5.63, 30.32], [-1.11, -9.25, 30.4], [-1.9, -7.44, 29.98], [-4.5, -4.84, 29.53], [-5.13, -5.76, 28.3], [-4.42, -9.27, 28.28], [-2.19, -7.53, 28.05], [-3.19, -8.7, 27.11], [-1.74, -5.89, 27.24], [-2.35, -4.39, 26.38], [-3.92, -7.86, 25.97], [-1.05, -1.2, 45.04], [-4.13, -9.73, 44.87], [-4.51, -2.62, 44.48], [-2.18, -0.3, 44.18], [-3.38, -1.36, 43.47], [-2.6, -10.62, 42.72], [-0.45, -3.03, 42.87], [-1.13, -4.02, 41.76], [-3.62, -1.46, 41.43], [-5.65, -10.47, 40.96], [-2.45, -3.16, 40.94], [-4.97, -2.5, 40.27], [-2.21, -0.65, 40.07], [-4.23, -9.63, 39.72], [-1.27, -1.87, 39.31], [-2.1, -2.96, 38.33], [-0.4, -0.93, 38.11], [-4.96, -9.73, 37.9], [-5.78, -10.83, 36.92], [-2.82, -3.07, 36.51], [-3.6, -1.22, 36.16], [-2.13, -10.16, 36.01], [-4.72, -9.55, 35.33], [-1.37, -2.24, 35.17], [-2.15, -0.38, 34.82], [-0.44, -3.46, 34.41], [-1.9, -9.97, 33.43], [-4.57, -2.52, 33.21], [-2.87, -0.49, 33.0], [-3.7, -1.58, 32.02], [-2.61, -10.08, 31.61], [-2.72, -2.74, 31.24], [-5.05, -0.95, 31.16], [-2.51, -0.22, 30.33], [-0.61, -3.81, 30.32], [-1.27, -1.91, 29.86], [-5.1, -10.3, 29.49], [-4.68, -0.63, 28.65], [-3.71, -3.55, 28.61], [-1.66, -2.04, 27.83], [-2.94, -2.99, 27.16], [-0.36, -0.87, 26.82], [-2.36, -10.02, 26.44], [-4.0, -2.09, 26.24]], "largest_force_eV_per_A": 0.026}, "run_times": ["structure search with the learned potential PET-MAD and D3 (208 atoms): 965 s on 16 vCPUs (AMD EPYC).", "r²SCAN+rVV10 potentials and edges of a bulk crystal in our DFT code, 2 runs (4 to 11 atoms): 3 to 6 s each on 16 vCPUs (AMD EPYC).", "HSE06 band edges of a bulk crystal in our DFT code, 2 runs (4 to 11 atoms): 4 to 8 s each on 16 vCPUs (AMD EPYC).", "r²SCAN+rVV10 relaxation of a slab in our DFT code, 3 runs (88 to 208 atoms): 29 to 427 s each on 16 vCPUs (AMD EPYC).", "r²SCAN+rVV10 single point of a slab in our DFT code, 3 runs (88 to 208 atoms): 31 to 82 s each on 16 vCPUs (AMD EPYC, Intel Xeon)."]}